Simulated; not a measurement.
{"material": "P2₁/m ZrSe₃(001) on R-3m TlSbTe₂(10-14)", "family": "junctions of semiconductors and insulators", "design": {"substrate": "TlSbTe2", "film": "ZrSe3", "fit": 1}, "method": "One abrupt interface between two stoichiometric slabs in vacuum, at 0 K, with the film strained to the substrate. Indices are on the axes of each space group's standard setting. Each crystal was relaxed beforehand in r²SCAN+rVV10 in VASP. The learned potential PET-MAD ranked its faces and endings, and with D3 chose the arrangement, and but for magnetic metals and some other magnets set the film's thinning and inner displacements and each slab's far face, which DFT holds as they are. r²SCAN+rVV10 in our DFT code (PAW, 480 eV, dipole correction) relaxed up to 6 Å on each side of the interface, and the same atoms of each slab alone, for up to three pairs of endings. The values are those of the pair with the highest work of separation less the cost of its two cuts, which is the potential's less what the bare slabs gain in DFT. Band edges are those of the unstrained bulk crystals in HSE06, plus any spin–orbit shift, lined up by the atoms' potentials in each slab's middle, and followed to the interface along any field there. The spin–orbit shifts of TlSbTe₂ are HSE06's own, on that build. They're how far the whole zone's edges move, against the mean potential, when the coupling is turned on. The spin–orbit shifts of ZrSe₃ are from r²SCAN in VASP.", "check_against_measurements": {"summary": "The valence offsets were compared with published measurements on 103 pairs, whatever face was measured, and the conduction offsets on 40, many of them derived from measured gaps. They were 0.91 and 0.93 eV off (root mean square). Half of the valence offsets were within 0.38 eV, but 19 missed by over 1 eV, and the worst by 3.9 eV. Sorted afterwards, those with a face that is said to be made neutral by a partly filled plane, or with a warning of a field, did no better than predicting no change, and those with a gap of over 6 eV were about 1.2 eV off. The work and the dipole are unchecked. About a fifth of the library was added after this comparison: most of its magnets, ordered alloys and semimetals, every crystal of over 24 atoms, and those with Pr, Nd or a noble gas.", "properties": {"valence offset": {"bar": "missed, with a mean error in a change of 0.92 eV, against a bar of 0.35 and 1.76 for predicting no change", "least_change_taken_as_resolved": "0.95 eV"}, "conduction offset": {"bar": "missed, with a mean error in a change of 0.70 eV, against a bar of 0.35 and 1.42 for predicting no change", "least_change_taken_as_resolved": "0.95 eV"}}}, "known_limit": "Our DFT code often warns that a k-mesh, which is shifted off Γ, lacks the crystal's symmetry. For 107 bulk crystals with that warning, the HSE06 gaps were within 0.1 eV of VASP's. Its effect on the slabs is untested.", "warnings": ["Nothing tests how far the two crystals would react in time, or whether this interface could be grown. Other faces, endings or oxygen contents can give very different values."], "caution": "Some of these results are doubtful; see the notes after them.", "substrate": {"formula": "TlSbTe2", "space_group": "R-3m", "lattice_lengths_A": [4.449, 4.449, 23.265], "face": "(10-14)", "cells_in_the_ending": 1, "outer_planes_before_relaxing": "TlSbTe₂, TlSbTe₂ at 3.3 Å", "on_the_relaxed_bare_face": "each element's outermost atom lies at a depth of 0.0 Å for Te, 0.0 Å for Tl and 0.3 Å for Sb", "hse06_gap_eV": null, "r2scan_rvv10_gap_without_spin_orbit_coupling_eV": 0.17, "spin_orbit_coupling_included": true, "bare_ionisation_energy_eV": null, "bare_electron_affinity_eV": null}, "film": {"formula": "ZrSe3", "space_group": "P2_1/m", "lattice_lengths_A": [5.418, 3.761, 9.544], "face": "(001)", "cells_in_the_ending": 1, "outer_planes_before_relaxing": "Se₂, Zr at 1.7 Å, Se at 2.6 Å", "on_the_relaxed_bare_face": "each element's outermost atom lies at a depth of 0.0 Å for Se and 1.6 Å for Zr", "note": "The lattice lengths are the unstrained crystal's, and the bare levels the strained film's.", "hse06_gap_eV": 0.94, "r2scan_rvv10_gap_without_spin_orbit_coupling_eV": 0.56, "spin_orbit_coupling_included": true, "bare_ionisation_energy_eV": 5.71, "bare_electron_affinity_eV": 4.77}, "fit": "6 cells of ZrSe₃(001) on 3 of TlSbTe₂(10-14), with [1-20] along [20-2-1], in 124.1 Å² and 228 atoms; the film is strained by +1.7% and −0.2% in the plane and +0.0% along its normal", "values": {"valence_offset_eV": null, "conduction_offset_eV": null, "work_of_separation_J_per_m2": 0.34, "shortest_distance_across_A": 3.3, "interface_dipole_eV": 0.66, "alignment": null}, "standard_errors": {"valence_offset_eV": null, "conduction_offset_eV": null, "interface_dipole_eV": 0.2}, "definitions": {"valence_offset_eV": "The film's valence edge less the substrate's.", "conduction_offset_eV": "The film's conduction edge less the substrate's.", "work_of_separation_J_per_m2": "The energy to part the interface into two relaxed slabs, with the film still strained.", "shortest_distance_across_A": "The shortest distance between an atom of the substrate and one of the film.", "interface_dipole_eV": "How far joining raises the film's levels against the substrate's, from where a common vacuum level puts them.", "standard_errors": "Rough allowances for tied endings, a field in a slab, charge in r²SCAN's bands or a semimetal's gap on the k-mesh. They aren't statistical, and leave out the method's own error."}, "search": ["the learned potential PET-MAD, with D3's dispersion, relaxed 32 placings, and has a work of separation of 0.36 J/m² for this one", "TlSbTe₂ ends, before relaxing and in one cell of its face, in TlSbTe₂, TlSbTe₂ at 3.3 Å", "ZrSe₃ ends, before relaxing and in one cell of its face, in Se₂, Zr at 1.7 Å, Se at 2.6 Å"], "other_endings": [], "bonding": "shortest distance across 3.30 Å (Se–Tl, the film's atom first); contacts within 1.17 times their covalent radii and 0.7 Å of both atoms' shortest: none", "structure": {"cell_A": [[0.0, 9.302, 0.0], [-13.346, 0.0, 0.0], [0.0, 0.0, 61.44]], "symbols": "Te Tl Sb Te Te Tl Sb Te Te Tl Sb Te Te Tl Sb Te Te Tl Sb Te Te Tl Sb Te Te Tl Sb Te Te Tl Sb Te Te Tl Sb Te Te Tl Sb Te Te Tl Sb Te Te Tl Sb Te Te Tl Sb Te Te Tl Sb Te Te Tl Sb Te Te Tl Sb Te Te Tl Sb Te Te Tl Sb Te Te Tl Sb Te Te Tl Sb Te Te Tl Sb Te Se Se Zr Se Se Zr Se Se Se Se Zr Se Se Zr Se Se Se Se Zr Se Se Zr Se Se Se Se Zr Se Se Zr Se Se Se Se Zr Se Se Zr Se Se Se Se Zr Se Se Zr Se Se Se Se Zr Se Se Zr Se Se Se Se Zr Se Se Zr Se Se Se Se Zr Se Se Zr Se Se Se Se Zr Se Se Zr Se Se Se Se Zr Se Se Zr Se Se Se Se Zr Se Se Zr Se Se Se Se Zr Se Se Zr Se Se Se Se Zr Se Se Zr Se Se Se Se Zr Se Se Zr Se Se Se Se Zr Se Se Zr Se Se Se Se Zr Se Se Zr Se Se Se Se Zr Se Se Zr Se Se", "substrate_atoms": 84, "positions_from_the_learned_potential_A": [[-6.68, 8.53, 6.75], [-8.9, 5.96, 6.78], [-8.9, 1.21, 7.04], [-6.68, 3.54, 7.0], [-8.9, 1.36, 9.89], [-6.68, 8.14, 10.04], [-6.68, 3.58, 9.92], [-8.9, 5.65, 10.11], [-6.67, 3.3, 13.15], [-8.9, 0.79, 13.27], [-8.9, 5.44, 13.27], [-6.67, 7.58, 13.39], [-8.9, 5.43, 16.36], [-6.67, 2.92, 16.48], [-6.67, 7.57, 16.48], [-8.9, 0.41, 16.6], [-6.67, 7.56, 19.57], [-8.9, 5.05, 19.69], [-8.9, 0.4, 19.69], [-6.67, 2.54, 19.82], [-8.91, 0.09, 22.83], [-6.69, 6.88, 22.87], [-6.69, 2.17, 23.07], [-8.92, 4.36, 23.11], [-6.68, 2.19, 25.95], [-8.93, 9.06, 26.31], [-8.95, 4.5, 25.97], [-6.7, 6.56, 26.02], [-2.23, 8.53, 6.75], [-4.45, 5.96, 6.78], [-4.45, 1.21, 7.04], [-2.23, 3.54, 7.0], [-4.46, 1.36, 9.89], [-2.23, 8.14, 10.04], [-2.23, 3.58, 9.92], [-4.45, 5.65, 10.11], [-2.22, 3.3, 13.15], [-4.45, 0.79, 13.27], [-4.45, 5.44, 13.27], [-2.22, 7.58, 13.39], [-4.45, 5.43, 16.36], [-2.22, 2.92, 16.48], [-2.22, 7.57, 16.48], [-4.45, 0.41, 16.6], [-2.22, 7.56, 19.57], [-4.45, 5.05, 19.69], [-4.45, 0.4, 19.69], [-2.22, 2.54, 19.82], [-4.47, 0.09, 22.8], [-2.24, 6.89, 22.92], [-2.24, 2.16, 23.07], [-4.47, 4.37, 23.07], [-2.26, 2.22, 25.95], [-4.47, 9.05, 26.2], [-4.52, 4.51, 25.96], [-2.27, 6.48, 26.11], [-11.13, 8.53, 6.75], [-0.0, 5.96, 6.78], [-0.0, 1.21, 7.04], [-11.13, 3.54, 7.0], [-0.01, 1.36, 9.89], [-11.12, 8.14, 10.04], [-11.13, 3.58, 9.92], [-0.0, 5.65, 10.11], [-11.12, 3.3, 13.15], [-13.35, 0.79, 13.27], [-13.35, 5.44, 13.27], [-11.12, 7.58, 13.39], [-13.35, 5.43, 16.36], [-11.12, 2.92, 16.48], [-11.12, 7.57, 16.48], [-13.35, 0.41, 16.6], [-11.12, 7.56, 19.57], [-13.35, 5.05, 19.69], [-13.35, 0.4, 19.69], [-11.12, 2.54, 19.82], [-0.02, 0.1, 22.84], [-11.14, 6.9, 22.91], [-11.14, 2.15, 23.09], [-0.02, 4.36, 23.14], [-11.13, 2.21, 25.99], [-0.05, 9.04, 26.68], [-0.04, 4.5, 25.99], [-11.12, 6.54, 26.07], [-9.75, 1.39, 54.69], [-12.31, 3.11, 54.66], [-1.03, 2.25, 53.06], [-12.14, 0.7, 52.06], [-13.25, 3.8, 51.08], [-11.02, 2.25, 50.1], [-13.06, 1.45, 48.5], [-11.25, 9.26, 48.44], [-13.14, 3.82, 45.24], [-11.31, 2.34, 45.19], [-0.0, 1.54, 43.59], [-11.12, 9.29, 42.61], [-12.24, 3.09, 41.61], [-10.01, 1.54, 40.64], [-12.05, 0.75, 39.03], [-1.34, 2.36, 38.97], [-12.12, 3.11, 35.78], [-10.3, 1.64, 35.73], [-12.34, 0.83, 34.12], [-1.2, 2.39, 33.14], [-11.22, 2.39, 32.15], [-0.1, 3.95, 31.18], [-11.08, 9.28, 29.56], [-0.27, 1.73, 29.53], [-3.08, 1.39, 54.69], [-5.64, 3.11, 54.66], [-7.7, 2.25, 53.06], [-5.47, 0.7, 52.06], [-6.58, 3.8, 51.08], [-4.35, 2.25, 50.1], [-6.39, 1.45, 48.5], [-4.58, 9.26, 48.44], [-6.46, 3.82, 45.24], [-4.64, 2.34, 45.19], [-6.68, 1.54, 43.59], [-4.45, 9.29, 42.61], [-5.57, 3.09, 41.61], [-3.34, 1.54, 40.64], [-5.38, 0.75, 39.03], [-8.01, 2.36, 38.97], [-5.45, 3.11, 35.78], [-3.63, 1.64, 35.73], [-5.66, 0.83, 34.12], [-7.89, 2.38, 33.14], [-4.55, 2.39, 32.15], [-6.77, 3.92, 31.18], [-4.39, 9.25, 29.51], [-6.91, 1.67, 29.59], [-11.98, 7.59, 54.69], [-1.19, 0.01, 54.66], [-3.25, 8.45, 53.06], [-1.02, 6.9, 52.06], [-2.13, 0.7, 51.08], [-13.25, 8.45, 50.1], [-1.94, 7.65, 48.5], [-0.13, 6.16, 48.44], [-2.01, 0.72, 45.24], [-0.19, 8.54, 45.19], [-2.23, 7.74, 43.59], [-13.35, 6.19, 42.61], [-1.12, 9.29, 41.61], [-12.23, 7.74, 40.64], [-0.93, 6.95, 39.03], [-3.56, 8.56, 38.97], [-1.0, 0.01, 35.78], [-12.52, 7.84, 35.73], [-1.22, 7.04, 34.12], [-3.44, 8.59, 33.13], [-0.1, 8.59, 32.15], [-2.33, 0.86, 31.19], [-13.27, 6.16, 29.5], [-2.44, 7.93, 29.61], [-5.3, 7.59, 54.69], [-7.86, 0.01, 54.66], [-9.92, 8.45, 53.06], [-7.69, 6.9, 52.06], [-8.8, 0.7, 51.08], [-6.57, 8.45, 50.1], [-8.61, 7.65, 48.5], [-6.8, 6.16, 48.44], [-8.69, 0.72, 45.24], [-6.86, 8.54, 45.19], [-8.9, 7.74, 43.59], [-6.67, 6.19, 42.61], [-7.79, 9.29, 41.61], [-5.56, 7.74, 40.64], [-7.6, 6.95, 39.03], [-10.24, 8.56, 38.97], [-7.67, 0.01, 35.78], [-5.85, 7.84, 35.73], [-7.89, 7.04, 34.12], [-10.11, 8.58, 33.12], [-6.77, 8.59, 32.15], [-9.0, 0.84, 31.18], [-6.65, 6.19, 29.67], [-9.16, 7.91, 29.51], [-0.85, 4.49, 54.69], [-3.41, 6.21, 54.66], [-5.48, 5.35, 53.06], [-3.24, 3.8, 52.06], [-4.36, 6.9, 51.08], [-2.13, 5.35, 50.1], [-4.17, 4.55, 48.5], [-2.35, 3.06, 48.44], [-4.24, 6.92, 45.24], [-2.41, 5.44, 45.19], [-4.45, 4.64, 43.59], [-2.22, 3.09, 42.61], [-3.34, 6.19, 41.61], [-1.11, 4.64, 40.64], [-3.15, 3.85, 39.03], [-5.79, 5.46, 38.97], [-3.23, 6.21, 35.78], [-1.4, 4.74, 35.73], [-3.44, 3.94, 34.12], [-5.65, 5.48, 33.14], [-2.33, 5.49, 32.15], [-4.54, 7.03, 31.18], [-2.18, 3.1, 29.57], [-4.74, 4.83, 29.44], [-7.53, 4.49, 54.69], [-10.09, 6.21, 54.66], [-12.15, 5.35, 53.06], [-9.92, 3.8, 52.06], [-11.03, 6.9, 51.08], [-8.8, 5.35, 50.1], [-10.84, 4.55, 48.5], [-9.02, 3.06, 48.44], [-10.91, 6.92, 45.24], [-9.09, 5.44, 45.19], [-11.13, 4.64, 43.59], [-8.9, 3.09, 42.61], [-10.01, 6.19, 41.61], [-7.79, 4.64, 40.64], [-9.83, 3.85, 39.03], [-12.46, 5.46, 38.97], [-9.9, 6.21, 35.78], [-8.07, 4.74, 35.73], [-10.11, 3.94, 34.12], [-12.33, 5.49, 33.13], [-9.0, 5.48, 32.15], [-11.22, 7.02, 31.17], [-8.8, 3.07, 29.49], [-11.37, 4.77, 29.57]], "relaxed_positions_A": [[-6.68, 8.53, 6.75], [-8.9, 5.96, 6.78], [-8.9, 1.21, 7.04], [-6.68, 3.54, 7.0], [-8.9, 1.36, 9.89], [-6.68, 8.14, 10.04], [-6.68, 3.58, 9.92], [-8.9, 5.65, 10.11], [-6.67, 3.3, 13.15], [-8.9, 0.79, 13.27], [-8.9, 5.44, 13.27], [-6.67, 7.58, 13.39], [-8.9, 5.43, 16.36], [-6.67, 2.92, 16.48], [-6.67, 7.57, 16.48], [-8.9, 0.41, 16.6], [-6.67, 7.56, 19.57], [-8.9, 5.05, 19.69], [-8.9, 0.4, 19.69], [-6.67, 2.54, 19.82], [-8.9, 0.21, 22.83], [-6.69, 7.01, 22.92], [-6.69, 2.31, 23.03], [-8.92, 4.5, 23.05], [-6.69, 2.38, 25.93], [-8.94, 9.17, 26.39], [-8.95, 4.6, 25.92], [-6.69, 6.67, 26.03], [-2.23, 8.53, 6.75], [-4.45, 5.96, 6.78], [-4.45, 1.21, 7.04], [-2.23, 3.54, 7.0], [-4.46, 1.36, 9.89], [-2.23, 8.14, 10.04], [-2.23, 3.58, 9.92], [-4.45, 5.65, 10.11], [-2.22, 3.3, 13.15], [-4.45, 0.79, 13.27], [-4.45, 5.44, 13.27], [-2.22, 7.58, 13.39], [-4.45, 5.43, 16.36], [-2.22, 2.92, 16.48], [-2.22, 7.57, 16.48], [-4.45, 0.41, 16.6], [-2.22, 7.56, 19.57], [-4.45, 5.05, 19.69], [-4.45, 0.4, 19.69], [-2.22, 2.54, 19.82], [-4.47, 0.22, 22.78], [-2.24, 7.02, 22.94], [-2.23, 2.28, 23.05], [-4.46, 4.5, 23.03], [-2.24, 2.35, 25.94], [-4.47, 9.16, 26.15], [-4.5, 4.62, 25.92], [-2.25, 6.64, 26.08], [-11.13, 8.53, 6.75], [-0.0, 5.96, 6.78], [-0.0, 1.21, 7.04], [-11.13, 3.54, 7.0], [-0.01, 1.36, 9.89], [-11.12, 8.14, 10.04], [-11.13, 3.58, 9.92], [-0.0, 5.65, 10.11], [-11.12, 3.3, 13.15], [-13.35, 0.79, 13.27], [-13.35, 5.44, 13.27], [-11.12, 7.58, 13.39], [-13.35, 5.43, 16.36], [-11.12, 2.92, 16.48], [-11.12, 7.57, 16.48], [-13.35, 0.41, 16.6], [-11.12, 7.56, 19.57], [-13.35, 5.05, 19.69], [-13.35, 0.4, 19.69], [-11.12, 2.54, 19.82], [-0.01, 0.21, 22.86], [-11.14, 7.03, 22.94], [-11.14, 2.26, 23.06], [-0.01, 4.49, 23.06], [-11.15, 2.37, 25.97], [-0.02, 9.17, 26.6], [-0.05, 4.62, 25.92], [-11.14, 6.66, 26.07], [-9.74, 1.41, 54.62], [-12.3, 3.13, 54.6], [-1.02, 2.27, 53.0], [-12.13, 0.72, 52.0], [-13.25, 3.82, 51.02], [-11.02, 2.27, 50.04], [-13.06, 1.47, 48.44], [-11.24, 9.28, 48.38], [-13.13, 3.84, 45.18], [-11.31, 2.36, 45.13], [0.0, 1.56, 43.52], [-11.12, 9.31, 42.55], [-12.23, 3.11, 41.55], [-10.0, 1.56, 40.57], [-12.04, 0.76, 38.97], [-1.33, 2.38, 38.91], [-12.12, 3.13, 35.71], [-10.29, 1.65, 35.66], [-12.33, 0.85, 34.06], [-1.2, 2.41, 33.09], [-11.22, 2.41, 32.09], [-0.11, 3.95, 31.09], [-11.14, 9.33, 29.51], [-0.19, 1.69, 29.51], [-3.07, 1.41, 54.62], [-5.63, 3.13, 54.6], [-7.69, 2.27, 53.0], [-5.46, 0.72, 52.0], [-6.57, 3.82, 51.02], [-4.34, 2.27, 50.04], [-6.38, 1.47, 48.44], [-4.57, 9.28, 48.38], [-6.46, 3.84, 45.18], [-4.63, 2.36, 45.13], [-6.67, 1.56, 43.52], [-4.44, 9.31, 42.55], [-5.56, 3.11, 41.55], [-3.33, 1.56, 40.57], [-5.37, 0.76, 38.97], [-8.0, 2.38, 38.91], [-5.44, 3.13, 35.71], [-3.62, 1.65, 35.66], [-5.66, 0.85, 34.06], [-7.89, 2.4, 33.07], [-4.55, 2.4, 32.09], [-6.75, 3.96, 31.11], [-4.36, 9.26, 29.44], [-6.9, 1.68, 29.56], [-11.97, 7.61, 54.62], [-1.18, 0.03, 54.6], [-3.25, 8.47, 53.0], [-1.01, 6.92, 52.0], [-2.12, 0.72, 51.02], [-13.24, 8.47, 50.04], [-1.94, 7.67, 48.44], [-0.12, 6.18, 48.38], [-2.01, 0.74, 45.18], [-0.18, 8.56, 45.13], [-2.22, 7.76, 43.52], [-13.34, 6.21, 42.55], [-1.11, 9.31, 41.55], [-12.23, 7.76, 40.57], [-0.92, 6.97, 38.97], [-3.56, 8.58, 38.91], [-1.0, 0.03, 35.71], [-12.52, 7.86, 35.66], [-1.21, 7.05, 34.06], [-3.44, 8.61, 33.08], [-0.1, 8.6, 32.09], [-2.31, 0.89, 31.11], [-13.25, 6.17, 29.44], [-2.43, 7.93, 29.59], [-5.3, 7.61, 54.62], [-7.86, 0.03, 54.6], [-9.92, 8.47, 53.0], [-7.68, 6.92, 52.0], [-8.8, 0.72, 51.02], [-6.57, 8.47, 50.04], [-8.61, 7.67, 48.44], [-6.79, 6.18, 48.38], [-8.68, 0.74, 45.18], [-6.86, 8.56, 45.13], [-8.9, 7.76, 43.52], [-6.67, 6.21, 42.55], [-7.78, 9.31, 41.55], [-5.55, 7.76, 40.57], [-7.59, 6.97, 38.97], [-10.23, 8.58, 38.91], [-7.67, 0.03, 35.71], [-5.84, 7.86, 35.66], [-7.88, 7.05, 34.06], [-10.1, 8.6, 33.08], [-6.77, 8.61, 32.1], [-9.01, 0.84, 31.1], [-6.7, 6.23, 29.61], [-9.07, 7.87, 29.52], [-0.85, 4.51, 54.62], [-3.41, 6.23, 54.6], [-5.47, 5.37, 53.0], [-3.24, 3.82, 52.0], [-4.35, 6.92, 51.02], [-2.12, 5.37, 50.04], [-4.16, 4.57, 48.44], [-2.35, 3.08, 48.38], [-4.23, 6.94, 45.18], [-2.41, 5.46, 45.13], [-4.45, 4.66, 43.52], [-2.22, 3.11, 42.55], [-3.33, 6.21, 41.55], [-1.11, 4.66, 40.57], [-3.15, 3.86, 38.97], [-5.78, 5.48, 38.91], [-3.22, 6.23, 35.71], [-1.4, 4.75, 35.66], [-3.43, 3.95, 34.06], [-5.65, 5.5, 33.1], [-2.32, 5.51, 32.09], [-4.55, 7.03, 31.11], [-2.25, 3.15, 29.54], [-4.64, 4.79, 29.47], [-7.52, 4.51, 54.62], [-10.08, 6.23, 54.6], [-12.14, 5.37, 53.0], [-9.91, 3.82, 52.0], [-11.02, 6.92, 51.02], [-8.79, 5.37, 50.04], [-10.83, 4.57, 48.44], [-9.02, 3.08, 48.38], [-10.91, 6.94, 45.18], [-9.08, 5.46, 45.13], [-11.12, 4.66, 43.52], [-8.89, 3.11, 42.55], [-10.01, 6.21, 41.55], [-7.78, 4.66, 40.57], [-9.82, 3.86, 38.97], [-12.45, 5.48, 38.91], [-9.89, 6.23, 35.71], [-8.07, 4.75, 35.66], [-10.11, 3.95, 34.06], [-12.33, 5.51, 33.07], [-9.0, 5.5, 32.09], [-11.21, 7.06, 31.09], [-8.79, 3.06, 29.42], [-11.35, 4.8, 29.53]], "largest_force_eV_per_A": 0.077}, "notes_on_the_results": {"warnings": ["Over the whole zone, and with spin–orbit coupling, HSE06 leaves TlSbTe₂ next to no gap, so it has no band edges to line up."], "why_null": "Values of hse06_gap_eV, bare_ionisation_energy_eV, bare_electron_affinity_eV, valence_offset_eV, conduction_offset_eV and alignment that aren't known to be sound are left out."}, "run_times": ["structure search with the learned potential PET-MAD and D3 (228 atoms): 283 s on 16 vCPUs (Intel Xeon).", "r²SCAN+rVV10 potentials and edges of a bulk crystal in our DFT code, 2 runs (4 to 8 atoms): 5 to 10 s each on 16 vCPUs (AMD EPYC, Intel Xeon).", "HSE06 band edges of a bulk crystal in our DFT code, 2 runs (4 to 8 atoms): 8 to 9 s each on 16 vCPUs (AMD EPYC, Intel Xeon).", "r²SCAN+rVV10 relaxation of a slab in our DFT code, 4 runs (84 to 228 atoms): 266 to 4,079 s each on 16 vCPUs (Intel Xeon).", "r²SCAN+rVV10 single point of a slab in our DFT code, 3 runs (84 to 228 atoms): 62 to 840 s each on 16 vCPUs (Intel Xeon).", "HSE06 band edges of TlSbTe₂, at listed points and over the zone, in our DFT code (4 atoms): 15 s on 16 vCPUs (AMD EPYC).", "HSE06 band edges of TlSbTe₂ over the zone, without and with spin–orbit coupling, each started from r²SCAN, in our DFT code (4 atoms): 161 s on 16 vCPUs (Intel Xeon).", "HSE06 band edges of ZrSe₃, at listed points and over the zone, in our DFT code (8 atoms): 13 s on 16 vCPUs (AMD EPYC)."]}